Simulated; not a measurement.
{"property": "local vibrational modes of a defect", "host": "zinc-blende InP", "formula": "InP", "defect": "C on a site of P paired with S on a site of P", "symbol": "C_P–S_P", "charge": "0", "space_group_of_the_host": "F-43m", "series": ["Local modes of C on a site of P paired with another defect, in zinc-blende InP", "Local modes of C_P–S_P in zinc-blende InP, by charge", "Local modes of C_P–S_P(0) across hosts"], "method": "Every value is calculated by DFT, and not measured, in the plane-wave PAW program VASP 6.6.1, and is in the meta-GGA r²SCAN unless it's under another method's name. The cell has 64 sites, on the lattice of r²SCAN in our DFT code, with a shifted 2×2×2 k-mesh, a cutoff of 500 eV and the PAW files C_GW_new, In_d, P_GW and S_GW. Each run began with a rough one in PBEsol. The form and spin that it starts from were the lowest at this charge in HSE06, in a search of many sites, shapes and spins in our DFT code, on an earlier build, in which this charge is stable for some Fermi levels. That leaves out states whose carrier spreads into the host's bands. Such a search misses a lower form in about 4% of cases. r²SCAN relaxed that start, and moved the light atom (C#1) by ±0.02 Å along three axes. The other force constants began as the perfect supercell's in r²SCAN, with guessed springs for new bonds. Those that a local mode needs were then calculated, by further moves along it, until at least 95% of it lay along calculated moves. That analysis is by our own code. To compare methods, r²SCAN, the screened hybrid HSE06 and the GGAs PBEsol and RPBE were each set to relax the defect in a cell of 64 sites with one k-point, and to move it there along the highest of those modes, up to three (only the highest of a degenerate set), allowing for a small change in their shape. All keep that one lattice. Each method's own would change its values. There is no dispersion term, spin–orbit coupling, temperature or zero-point expansion of the lattice.", "lab_check": "For modes of heavier atoms, r²SCAN passed a check against 45 measured lines in semiconductors, with none in an oxide. It found no mode for one. Its harmonic values of the rest were 2.0% off on average and 9% at worst, and its changes between defects in one host were 8% off, with the right sign in 269 of the 270 that were over 3%. HSE06 was about 2% off, and PBEsol and RPBE 3 to 4% too low. Over both H and heavier atoms, 45 isotope shifts were 4.6% off. Most of the measured lines were read in abstracts, reviews and tables, and no mode in a gap of the host's bands was among them.", "known_error": "No larger cell was tried in this host. In silicon, a cell of this size with this k-mesh mostly gave wavenumbers up to 3% lower than one of 216 sites, and another structure for H beside Pt or Ag. Harder PAW files at 950 eV changed 115 defects' modes by 0.5% on average and 7% at most. Moving every atom changed three defects' by at most 0.2%. A mode near a band's edge can count as local in one cell and not in another, and one can be missed if it's weakly localised, above all in a gap, or if it lies mostly on a displaced neighbour. Under 1,000 cm⁻¹ HSE06's values, which come from its forces, are now and then rough. ", "definitions": "A local mode here lies outside the perfect crystal's phonon bands (over 1% above their top, or in a gap and 2.5% clear of them), and has at least 30% of its kinetic energy on the light atoms and their neighbours. The defect's other atoms may have modes of their own, which are given apart, and only where they were calculated and lie over 2% above the bands. The point group is that of the atoms within about 3 Å of the defect, to 0.05 Å. Modes that it makes degenerate are given as one, at their mean, since the cell's shape and its k-points can split them, and can lower the point group too. Wavenumbers are harmonic unless they're called anharmonic, and are for each element's commonest isotope. Whether a mode shows in infrared absorption or Raman scattering isn't calculated. A light atom's force constants and own wavenumbers are with every other atom held, along its three principal axes, and aren't lines of a spectrum. Its quartiles are those of the wavenumbers among which its kinetic energy along that axis is shared once all atoms move. Inside the host's bands these are rough, since they rest mostly on the perfect crystal's force constants, and are no sharp lines. A small v is a vacancy.", "structure_in_r²SCAN": {"shape": "One C lies on a 4-fold site of P, with 4 In at 2.21 to 2.25 Å. One S lies on a 4-fold site of P, with 4 In at 2.64 to 2.77 Å. Those two atoms are 4.15 Å apart.", "point_group": "Cs", "atoms_Å": {"C#1": "0.000 0.000 0.000", "In#2": "-1.227 1.365 1.227", "In#3": "1.296 -1.280 1.287", "In#4": "-1.289 -1.276 -1.297", "In#5": "1.298 1.297 -1.295", "S#6": "-2.931 0.009 2.931"}, "largest_force_left_eV/Å": 0.009}, "electrons_in_r²SCAN": {"net_spin_μB": 0, "least_gap_within_one_spin_at_the_k_point_eV": 1.9, "energies_of_other_net_spins_above_it_unrelaxed_with_64_sites_and_one_k_point_eV": {"2 μB": 1.84}}, "top_of_the_host's_phonon_bands_in_r²SCAN": "341 cm⁻¹, from the force constants of a perfect cell of 216 sites. Those lack the long-range field of the longest longitudinal optical waves, which may lie higher, or in a gap. Without that field a gap among the optical bands can also close, and a mode in it then isn't listed.", "local_modes": [{"r²SCAN_wavenumber_cm⁻¹": 546, "degeneracy": 1, "lies": "60% above the host's phonon bands", "motion": "It mainly stretches In#2–C#1.", "shares_of_its_kinetic_energy": {"C#1": 0.95, "In#2": 0.03}, "moves_for_a_longest_of_1": {"C#1": "0.33 -0.89 -0.33", "In#2": "-0.03 0.04 0.03"}, "changes_of_bonds_with_those_moves": {"C#1–In#2": 0.97, "C#1–In#4": -0.54, "C#1–In#3": -0.54, "C#1–In#5": 0.14}, "direction_of_C#1's_move": "27° from a ⟨111⟩ direction", "isotopes_in_r²SCAN": [{"change": "¹³C in place of ¹²C at C#1", "wavenumber_cm⁻¹": 525, "shift_cm⁻¹": -20.4}], "by_method_with_64_sites_and_one_k_point_cm⁻¹": {"r²SCAN": 548, "HSE06": 561, "PBEsol": 537, "RPBE": 542}, "methods'_range_as_%_of_their_mean": 4.5}, {"r²SCAN_wavenumber_cm⁻¹": 531, "degeneracy": 1, "lies": "56% above the host's phonon bands", "shares_of_its_kinetic_energy": {"C#1": 0.95, "In#3": 0.02, "In#4": 0.02}, "moves_for_a_longest_of_1": {"C#1": "0.72 0.01 0.70"}, "changes_of_bonds_with_those_moves": {"C#1–In#4": 0.87, "C#1–In#3": -0.86}, "direction_of_C#1's_move": "1° from a ⟨110⟩ direction", "isotopes_in_r²SCAN": [{"change": "¹³C in place of ¹²C at C#1", "wavenumber_cm⁻¹": 511, "shift_cm⁻¹": -19.9}], "by_method_with_64_sites_and_one_k_point_cm⁻¹": {"r²SCAN": 529, "HSE06": 537, "PBEsol": 515, "RPBE": 524}, "methods'_range_as_%_of_their_mean": 4.3}, {"r²SCAN_wavenumber_cm⁻¹": 508, "degeneracy": 1, "lies": "49% above the host's phonon bands", "motion": "It mainly stretches In#5–C#1.", "shares_of_its_kinetic_energy": {"C#1": 0.95, "In#5": 0.03}, "moves_for_a_longest_of_1": {"C#1": "-0.62 -0.47 0.63", "In#5": "0.03 0.03 -0.03"}, "changes_of_bonds_with_those_moves": {"C#1–In#2": -0.43, "C#1–In#4": -0.27, "C#1–In#3": -0.29, "C#1–In#5": 1.05}, "direction_of_C#1's_move": "8° from a ⟨111⟩ direction", "isotopes_in_r²SCAN": [{"change": "¹³C in place of ¹²C at C#1", "wavenumber_cm⁻¹": 489, "shift_cm⁻¹": -19.0}], "by_method_with_64_sites_and_one_k_point_cm⁻¹": {"r²SCAN": 516, "HSE06": 523, "PBEsol": 500, "RPBE": 506}, "methods'_range_as_%_of_their_mean": 4.5}], "light_atoms_in_r²SCAN": [{"atom": "C#1", "neighbours_Å": {"In#2": 2.208, "In#4": 2.23, "In#3": 2.23, "In#5": 2.246}, "principal_axes": [{"axis": "0.32 -0.89 -0.32", "force_constant_eV/Å²": 12.6, "own_wavenumber_cm⁻¹": 533, "quartiles_cm⁻¹": [550, 550, 550]}, {"axis": "0.72 0.01 0.70", "force_constant_eV/Å²": 11.9, "own_wavenumber_cm⁻¹": 519, "quartiles_cm⁻¹": [530, 530, 530]}, {"axis": "-0.62 -0.46 0.64", "force_constant_eV/Å²": 10.9, "own_wavenumber_cm⁻¹": 496, "quartiles_cm⁻¹": [510, 510, 510]}]}], "bonds_by_method_with_64_sites_and_one_k_point_Å": {"mean from C#1 to In#2, In#4, In#3 and In#5": {"r²SCAN": 2.228, "HSE06": 2.225, "PBEsol": 2.224, "RPBE": 2.229}}, "host_crystal": {"primitive_cell_Å": ["2.9534 -2.9534 0.0000", "-2.9534 0.0000 -2.9533", "2.9534 2.9534 0.0000"], "supercell_matrices": {"64 sites": [[-2, -4, -2], [-2, 0, 2], [-2, 0, -2]]}}, "run_times": ["r²SCAN relaxation, force constants and local modes, in VASP, in the small cell, on a 2×2×2 k-mesh (64 atoms): 2,086 s on 32 vCPUs (AMD EPYC).", "r²SCAN relaxation and displacements, in VASP, in the small cell (64 atoms): 1,500 s on 16 vCPUs (AMD EPYC).", "HSE06 relaxation and displacements, in VASP, in the small cell (64 atoms): 2,092 s on 32 vCPUs (Intel Xeon).", "PBEsol relaxation and displacements, in VASP, in the small cell (64 atoms): 647 s on 16 vCPUs (AMD EPYC).", "RPBE relaxation and displacements, in VASP, in the small cell (64 atoms): 618 s on 16 vCPUs (AMD EPYC).", "r²SCAN single point at another spin, in VASP, in the small cell (64 atoms): 250 s on 16 vCPUs (AMD EPYC)."]}